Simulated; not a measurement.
{"formula": "SrPd(IO3)4", "space_group": "P1", "property": "Bader charges", "method": {"name": "r²SCAN, with Bader's analysis of the density", "program": "our DFT code", "known_error": "In our tests on over 100 crystals, our DFT code's and VASP's mean charges of an element differed by 0.01 e in the median, and by about 0.3 e at most, in perchlorates, where our DFT code's match a calculation with all the electrons."}, "notes": ["Sites are numbered by element in the order of the structure's list, and are given only where an element's atoms differ by 0.05 e or more.", "A Bader charge is not an oxidation state: in a salt it's usually smaller, and in an alloy it also counts how the atoms share the space.", "Our own script averages the atoms' charges, and gives any maximum of the density on a bond between two like atoms of a non-metal or metalloid to those atoms.", "The values leave out spin–orbit coupling.", "The remaining notes are on the crystal's structure and ground state.", "In our tests on compounds of Rh, Ir, Pd, Pt or Au with oxygen or a halogen, the gap in r²SCAN was typically 30 to 50% narrower than HSE06's, which may itself be too wide."], "structure": {"cell": {"a": 5.676, "b": 7.2, "c": 8.17, "alpha": 105.43, "beta": 96.25, "gamma": 111.8}, "sites": [["Sr", "1a", -0.0041, -0.001, 0.0035], ["Pd", "1a", 0.2152, 0.0032, 0.4552], ["I", "1a", 0.3065, 0.6377, 0.1632], ["I", "1a", 0.3077, 0.7065, 0.6874], ["I", "1a", 0.611, 0.347, 0.8366], ["I", "1a", 0.6881, 0.3066, 0.3232], ["O", "1a", 0.0256, 0.3821, 0.0755], ["O", "1a", 0.084, 0.7982, 0.5843], ["O", "1a", 0.0944, 0.7789, 0.2206], ["O", "1a", 0.1745, 0.7215, 0.8805], ["O", "1a", 0.2967, 0.237, 0.6775], ["O", "1a", 0.3334, 0.2037, 0.3197], ["O", "1a", 0.4268, 0.6378, 0.3763], ["O", "1a", 0.4616, 0.2863, 0.0137], ["O", "1a", 0.5993, 0.9545, 0.7715], ["O", "1a", 0.6361, 0.6162, 0.8901], ["O", "1a", 0.703, 0.0572, 0.2176], ["O", "1a", 0.8185, 0.3479, 0.5482]], "relaxed_in": "r²SCAN", "starting_structure": "a guess, made by putting other elements into another crystal's structure, and relaxing or resizing it with learned potentials"}, "values": {"mean_charges_e": {"Sr": 1.72, "Pd": 1.0, "I": 2.68, "O": -1.12}, "charges_of_unlike_sites_e": {"I1": 2.67, "I2": 2.69, "I3": 2.71, "I4": 2.65, "O1": -1.17, "O2": -1.05, "O3": -1.07, "O4": -1.17, "O5": -1.04, "O6": -1.07, "O7": -1.11, "O8": -1.17, "O9": -1.15, "O10": -1.17, "O11": -1.15, "O12": -1.11}, "mean_basin_volumes_Å3": {"Sr": 17.5, "Pd": 18.3, "I": 16.7, "O": 15.6}}, "ground_state": {"method": "r²SCAN", "program": "our DFT code", "energy_above_hull_meV_per_atom": 0, "magnetic_order": "none"}, "run_times": {"this_property": ["Our DFT code, r²SCAN single point with Bader charges (18 atoms, 140 k-points): 24 s on 16 vCPUs (Intel Xeon)."]}}